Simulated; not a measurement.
{"reaction": "Mo(CH2CHCH2)Cp(CO)2 + H2O2 → Mo(OOH)Cp(CO)2 + CH3CHCH2", "what": "Protolysis in the gas: the OOH of H2O2 takes the place of CH2CHCH2 on Mo, and that leaves with its H.", "abbreviations": {"Cp": "cyclopentadienyl, C5H5", "CH2CHCH2": "allyl"}, "about": "One reaction of two uncharged molecules in the gas. The first is a precursor for atomic layer or chemical vapour deposition, a fragment of one or the product of its earlier exchanges, and the other a co-reactant, etchant, by-product or radical that it may meet. Such reactions run where doses overlap, and are only analogues of those on a surface. The reaction was listed by rule, so the same pair may react faster in another way, and its molecules may never have been made. Each is taken as a monomer, though some, such as BH3 and many of Al's, dimerise. Formulas show which atoms are joined, and no multiple bonds.", "method": {"program": "PySCF 2.15.1, in Gaussian basis sets with density fitting. Elements beyond Kr have scalar-relativistic core potentials, and lighter ones no relativity.", "search": "The learned potential OrbMol-v2 searched each molecule's shapes, conformers and spins. It sought the path from random guesses with the bonds half made, and by drawing the free molecules together, and followed each saddle down on both sides. Isomers of one complex are taken to interconvert freely.", "structures": "The lowest few forms of each molecule and the lowest path's saddles were relaxed in ωB97X-D3(BJ), in def2-TZVP with def2-SVP on C and H. So were that path's intermediates, and the reactants' complex and the deepest one where the potential binds them by over 34 kJ/mol, in one whole spin. That functional also gave the harmonic vibrations (by finite differences), the dipoles, the Mayer bond orders and the Hirshfeld charges, whose free atoms are spherical, spin-restricted Hartree–Fock ones.", "energies": "Single points on those structures in def2-TZVPD, with no counterpoise correction. ωB97M-V is the main method, and each molecule has the spin that is lowest in it. Open shells are unrestricted, and so is a singlet saddle, pair's complex or molecule with a partly filled d shell, where ωB97X-D3(BJ) finds that lower. Those states were tested for stability only in that functional, from which the others start. The d⁰ molecules of Cr, Ru and Os were tested too, unless a doubt says otherwise, but are taken as open shells only where all four functionals prefer that by 8 kJ/mol or more, since exact exchange favours it. Other singlet molecules are restricted and untested. r²SCAN has no exact exchange, and usually puts barriers too low. Spin–orbit coupling is left out, but for the levels of free O, OH and halogen atoms, which are from separate first-order PBE0 runs in our DFT code.", "thermal_terms": "Ideal gases at 1 bar, of rigid rotors with unscaled harmonic vibrations, each in one conformer. The entropy of modes under about 100 cm⁻¹ is damped by Grimme's formula. All the methods share these terms.", "rates": "Transition-state theory from the free reactants over each saddle, with Eckart's tunnelling. That is in series with their meeting, as hard spheres 5 Å across, and with the products' parting, by detailed balance with such a meeting (or for a single product, with its falling apart at kT/h). They're forward rates, in the limit of high pressure, with any complex in a steady state. An error of 10 kJ/mol changes one eightfold at 300 °C. The shared entropies' error can be tenfold too, and isn't in the spread."}, "known_errors": ["Against measurements on small molecules, ωB97M-V missed three of our five marks. Its reaction enthalpies are off by 7 kJ/mol on average (8%) in 27 cases with no transition metal, which passed, and by 20 (24%) in 14 with one, which missed. Its 16 rates of abstraction are off threefold on average, which passed. Its 12 other rates are off twentyfold, and their changes between like cases by 106%, which missed. The worst are its only two of transition metals: Ti(NMe2)4 with NH3 is ten million times too slow, for no known reason, and Fe(CO)4 with H2, which changes spin, 20,000 times too fast. Its 20 activation energies are off by 7 kJ/mol (42%), which missed. In that order CCSD(T), which lacks that Ti case, is off by 6%, 16%, elevenfold, eightfold and 21%. Four more cases have no calculated rate. Nearly all the rates are of silanes and germanes, and none is of Mo, W, Ru, Rh or Ir, nor of an exchange between centres, a silylation, an addition to an oxo or a transfer of O.", "In 47 random cases with a rate, most of them small, a separate search from other random starts gave one over ten times higher in 1 (2%), by 300,000 times, and over ten times lower in 2.", "DFT refines only the potential's lowest saddle for a stage, unless that fails. "], "molecules": {"Mo(CH2CHCH2)Cp(CO)2": {"spin": "singlet", "reacting_bonds": ["Mo–C 2.20 Å, order 0.59; summed over that group's 3 donor atoms, 1.98"], "charges_e": ["Mo +0.38"], "dipole_D": 3.95, "symmetry_number": 1}, "H2O2": {"spin": "singlet", "reacting_bonds": ["H–O 0.97 Å, order 0.98"], "dipole_D": 1.85, "symmetry_number": 2}, "Mo(OOH)Cp(CO)2": {"spin": "singlet", "reacting_bonds": ["Mo–O 2.06 Å, order 0.65; summed over that group's 2 donor atoms, 1.10"], "charges_e": ["Mo +0.41"], "dipole_D": 2.85, "symmetry_number": 1}, "CH3CHCH2": {"spin": "singlet", "reacting_bonds": ["H–C 1.10 Å, order 0.96"], "dipole_D": 0.39, "symmetry_number": 1}}, "reaction_enthalpy_at_298_K_kJ_mol": {"ωB97M-V": 25.0, "PW6B95-D3(BJ)": 26.9, "PBE0-D3(BJ)": 39.5, "r²SCAN-D4": 15.0, "range": "24.5 kJ/mol, 92% of their mean size", "signs": "agree"}, "of_which_zero_point_kJ_mol": -2.3, "reaction_entropy_at_298_K_J_mol_K": 24.3, "ωB97M-V_reaction_free_energy_at_1_bar_kJ_mol": {"100 °C": 15.8, "200 °C": 13.2, "300 °C": 10.5, "400 °C": 7.9}, "paths": [{"whole_spin": "singlet", "tries": 332, "path": "The lowest found. A lower one may exist.", "stages": [{"saddle_between": "the reactants' complex and the products' complex, by descents on the potential, whose saddle is like this one", "imaginary_mode_cm-1": "1192i", "enthalpy_over_the_free_reactants_at_298_K_kJ_mol": {"ωB97M-V": 89.9, "PW6B95-D3(BJ)": 91.6, "PBE0-D3(BJ)": 84.9, "r²SCAN-D4": 59.2, "range": "32.4 kJ/mol, 40% of their mean size", "signs": "agree"}, "of_which_zero_point_kJ_mol": -10.2, "entropy_at_298_K_J_mol_K": -162.3, "parting": ["Mo–C 2.43 Å, order 0.61; summed over that group's 3 donor atoms, 0.82", "H–O 1.22 Å, order 0.41"], "forming": ["Mo–O 2.14 Å, order 0.43", "H–C 1.37 Å, order 0.54"], "charge_on_the_first_reactants_atoms_e": 0.06, "structure_Å": "Mo 0.00 0.00 0.00; C -0.67 2.33 -0.25; H -0.70 2.53 -1.32; H -1.66 2.32 0.24; C 0.37 2.93 0.48; H 0.25 2.99 1.57; C 1.61 3.32 -0.04; H 2.31 3.86 0.61; H 1.66 3.58 -1.11; C -0.50 0.29 2.33; H -0.68 1.26 2.80; C 0.75 -0.36 2.25; H 1.70 0.03 2.62; C 0.57 -1.59 1.55; H 1.34 -2.33 1.36; C -0.82 -1.70 1.21; H -1.31 -2.55 0.74; C -1.47 -0.52 1.68; H -2.54 -0.30 1.61; C -1.51 0.04 -1.23; O -2.43 0.04 -1.93; C 0.53 -1.24 -1.44; O 0.79 -2.02 -2.24; O 2.60 0.58 -1.61; H 3.46 0.23 -1.32; O 1.95 0.80 -0.35; H 1.98 2.01 -0.18"}], "lowest_complexes_found": [{"what": "the products' complex", "enthalpy_over_the_free_reactants_at_298_K_kJ_mol": {"ωB97M-V": -23.0, "PW6B95-D3(BJ)": -17.5, "PBE0-D3(BJ)": -9.0, "r²SCAN-D4": -31.6, "range": "22.6 kJ/mol, 111% of their mean size", "signs": "agree"}, "entropy_at_298_K_J_mol_K": -161.0, "parting": ["Mo–C 2.24 Å, order 0.71; summed over that group's 3 donor atoms, 1.36", "H–O 4.53 Å, order 0.00"], "forming": ["Mo–O 2.06 Å, order 0.75; summed over that group's 2 donor atoms, 0.79", "H–C 1.10 Å, order 0.96"], "charge_on_the_first_reactants_atoms_e": 0.27}]}], "rates": {"°C": [100, 200, 300, 400], "log10_rate_constant_cm3_per_molecule_and_s": {"ωB97M-V": [-27.1, -24.4, -22.6, -21.3], "PW6B95-D3(BJ)": [-27.3, -24.6, -22.8, -21.4], "PBE0-D3(BJ)": [-26.4, -23.9, -22.2, -20.9], "r²SCAN-D4": [-22.8, -21.0, -19.8, -18.9], "range": [4.5, 3.6, 3.0, 2.5]}, "ωB97M-V_log10_chance_per_collision": [-17.7, -15.1, -13.3, -12.0], "ωB97M-V_limited_at_300_°C_by": "a saddle", "ωB97M-V_tunnelling_factor_at_the_highest_saddle": [2.8, 1.8, 1.5, 1.3]}, "doubts": ["Some of these results are doubtful; see the notes after them."], "notes_on_the_results": {"doubts": ["On the potential the singlet saddle's descent towards the reactants stops in a strained form, about 84 kJ/mol over them. The way between the two wasn't sought, so the barrier may be higher."]}, "run_times": ["search over shapes, conformers and spins, with the learned potential OrbMol-v2, 4 runs (4 to 23 atoms): 14 to 249 s each on 4 vCPUs (AMD EPYC, Intel Xeon).", "ωB97X-D3(BJ) relaxations and vibrations, and single points in four functionals, in PySCF, 2 runs (18 to 23 atoms): 2,942 to 5,451 s each on 8 vCPUs (AMD EPYC, Intel Xeon).", "ωB97X-D3(BJ) relaxations and vibrations, and single points in four functionals, in PySCF, 2 runs (4 to 9 atoms): 23 to 117 s each on 4 vCPUs (AMD EPYC).", "search for a reaction's path, with the learned potential OrbMol-v2, 3 runs (27 atoms): 1,863 to 2,864 s each on 16 vCPUs (AMD EPYC).", "ωB97X-D3(BJ) saddle search and vibrations, and single points in four functionals, in PySCF (27 atoms): 4,399 s on 16 vCPUs (AMD EPYC).", "ωB97X-D3(BJ) relaxation of a complex, its vibrations, and single points in four functionals, in PySCF (27 atoms): 5,311 s on 16 vCPUs (AMD EPYC)."]}